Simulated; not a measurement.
{"formula": "Fr3NbTeS3", "space_group": "R3m", "property": "band gap", "method": {"name": "HSE06, without phonons or spin–orbit coupling, but for the values that name the coupling", "program": "dft", "known_error": "In our tests on 150 semiconductors to which it gave 1 to 4 eV, HSE06 missed the measured gap by 0.3 eV on average, and was up to about 1 eV too narrow in ionic ones."}, "notes": ["The change that spin–orbit coupling makes to the gap is from HSE06 made self-consistent with it.", "In our tests on 16 gaps under 4 eV, HSE06 with the coupling was 0.2 eV narrower than measured on average, and it can be 1 eV narrower in an ionic crystal.", "Coordinates of k are in the reciprocal axes of the conventional cell.", "The remaining notes are on the crystal's structure and ground state.", "Nearly all the compounds of Fr from which the hull is built are copies of like elements' compounds, so a missing competing phase is likelier than usual."], "values": {"band_gap_eV": 2.95, "gap_type": "indirect", "valence_top_at": "Γ", "conduction_bottom_at": "zone-boundary point k = (0, 1, 0.5)", "least_direct_gap_eV": 3.01, "least_direct_gap_at": "zone-boundary point k = (0, 1, 0.5)", "band_gap_with_spin_orbit_eV": 2.77, "least_direct_gap_with_spin_orbit_eV": 2.82}, "structure": {"cell": {"a": 11.124, "c": 8.878}, "sites": [["Fr", "9b", 0.1402, 0.8598, 0], ["Nb", "3a", 0, 0, 0.6139], ["Te", "3a", 0, 0, 0.3116], ["S", "9b", 0.2228, 0.7772, 0.3682]], "relaxed_in": "r²SCAN+rVV10", "starting_structure": "a guess, made by putting other elements into another crystal's structure, with its cell estimated from like compounds, by learned potentials and a fit to DFT's volumes"}, "ground_state": {"method": "r²SCAN+rVV10", "program": "dft", "energy_above_hull_meV_per_atom": 45, "band_gap_eV": 2.43, "band_gap_with_spin_orbit_eV": 2.26, "magnetic_order": "none"}, "run_times": {"this_property": ["HSE06 single point with band energies, 2 runs (8 atoms, bands at 2 k-points): 44 s (3×3×3 k-mesh) and 45 s (28 k-points) on 16 vCPUs (Intel Xeon).", "HSE06+SOC single point with band energies (8 atoms, 3×3×3 k-mesh, bands at 2 k-points): 13 min on 32 vCPUs (Intel Xeon).", "Together these used 7.3 vCPU-hours."]}}